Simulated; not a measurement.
{"material": "Pnma Sr₂Si(100) on F-43m CdTe(110)", "family": "junctions of semiconductors and insulators", "design": {"substrate": "CdTe", "film": "Sr2Si", "fit": 1}, "method": "One abrupt interface between two stoichiometric slabs in vacuum, at 0 K, with the film strained to the substrate. Indices are on the axes of each space group's standard setting. Each crystal was relaxed beforehand in r²SCAN+rVV10 in VASP. The learned potential PET-MAD ranked its faces and endings, and with D3 chose the arrangement, and but for magnetic metals and some other magnets set the film's thinning and inner displacements and each slab's far face, which DFT holds as they are. r²SCAN+rVV10 in our DFT code (PAW, 480 eV, dipole correction) relaxed up to 6 Å on each side of the interface, and the same atoms of each slab alone, for up to three pairs of endings. The values are those of the pair with the highest work of separation less the cost of its two cuts, which is the potential's less what the bare slabs gain in DFT. Band edges are those of the unstrained bulk crystals in HSE06, plus any spin–orbit shift from r²SCAN in VASP, lined up by the atoms' potentials in each slab's middle, and followed to the interface along any field there.", "check_against_measurements": {"summary": "The valence offsets were compared with published measurements on 103 pairs, whatever face was measured, and the conduction offsets on 40, many of them derived from measured gaps. They were 0.91 and 0.93 eV off (root mean square). Half of the valence offsets were within 0.38 eV, but 19 missed by over 1 eV, and the worst by 3.9 eV. Sorted afterwards, those with a face that is said to be made neutral by a partly filled plane, or with a warning of a field, did no better than predicting no change, and those with a gap of over 6 eV were about 1.2 eV off. The work and the dipole are unchecked. About a fifth of the library was added after this comparison: most of its magnets, ordered alloys and semimetals, every crystal of over 24 atoms, and those with Pr, Nd or a noble gas.", "properties": {"valence offset": {"bar": "missed, with a mean error in a change of 0.92 eV, against a bar of 0.35 and 1.76 for predicting no change", "least_change_taken_as_resolved": "0.95 eV"}, "conduction offset": {"bar": "missed, with a mean error in a change of 0.70 eV, against a bar of 0.35 and 1.42 for predicting no change", "least_change_taken_as_resolved": "0.95 eV"}}}, "known_limit": "Our DFT code often warns that a k-mesh, which is shifted off Γ, lacks the crystal's symmetry. For 107 bulk crystals with that warning, the HSE06 gaps were within 0.1 eV of VASP's. Its effect on the slabs is untested.", "warnings": ["Nothing tests how far the two crystals would react in time, or whether this interface could be grown. Other faces, endings or oxygen contents can give very different values."], "caution": "Some of these results are doubtful; see the notes after them.", "substrate": {"formula": "CdTe", "space_group": "F-43m", "lattice_lengths_A": [6.527, 6.527, 6.527], "face": "(110)", "cells_in_the_ending": 1, "outer_planes_before_relaxing": "CdTe, CdTe at 2.3 Å", "on_the_relaxed_bare_face": "each element's outermost atom lies at a depth of 0.0 Å for Te and 0.8 Å for Cd", "hse06_gap_eV": 1.29, "r2scan_rvv10_gap_without_spin_orbit_coupling_eV": 1.17, "spin_orbit_coupling_included": true, "bare_ionisation_energy_eV": 5.45, "bare_electron_affinity_eV": 4.16}, "film": {"formula": "Sr2Si", "space_group": "Pnma", "lattice_lengths_A": [8.091, 5.12, 9.56], "face": "(100)", "cells_in_the_ending": 1, "outer_planes_before_relaxing": "Sr, Sr at 1.1 Å, Si₂ at 1.9 Å, Sr at 2.7 Å", "on_the_relaxed_bare_face": "each element's outermost atom lies at a depth of 0.0 Å for Sr and 1.3 Å for Si", "note": "The lattice lengths are the unstrained crystal's, and the bare levels the strained film's.", "hse06_gap_eV": 0.79, "r2scan_rvv10_gap_without_spin_orbit_coupling_eV": 0.59, "spin_orbit_coupling_included": true, "bare_ionisation_energy_eV": 2.57, "bare_electron_affinity_eV": 1.78}, "fit": "3 cells of Sr₂Si(100) on 5 of CdTe(110), with [011] along [1-11], in 150.6 Å² and 208 atoms; the film is strained by +4.2% and −1.6% in the plane and −0.9% along its normal", "values": {"valence_offset_eV": 0.98, "conduction_offset_eV": 0.48, "work_of_separation_J_per_m2": 1.18, "shortest_distance_across_A": 2.51, "interface_dipole_eV": -1.9, "alignment": "staggered (type II), with the lower conduction edge in CdTe and the higher valence edge in Sr₂Si"}, "standard_errors": {"valence_offset_eV": 0.2, "conduction_offset_eV": 0.2, "interface_dipole_eV": 0.2}, "definitions": {"valence_offset_eV": "The film's valence edge less the substrate's.", "conduction_offset_eV": "The film's conduction edge less the substrate's.", "work_of_separation_J_per_m2": "The energy to part the interface into two relaxed slabs, with the film still strained.", "shortest_distance_across_A": "The shortest distance between an atom of the substrate and one of the film.", "interface_dipole_eV": "How far joining raises the film's levels against the substrate's, from where a common vacuum level puts them.", "standard_errors": "Rough allowances for tied endings, a field in a slab, charge in r²SCAN's bands or a semimetal's gap on the k-mesh. They aren't statistical, and leave out the method's own error."}, "search": ["the learned potential PET-MAD, with D3's dispersion, relaxed 32 placings, and has a work of separation of 1.05 J/m² for this one", "CdTe ends, before relaxing and in one cell of its face, in CdTe, CdTe at 2.3 Å", "Sr₂Si ends, before relaxing and in one cell of its face, in Sr, Sr at 1.1 Å, Si₂ at 1.9 Å, Sr at 2.7 Å"], "other_endings": [], "bonding": "shortest distance across 2.51 Å (Si–Cd, the film's atom first); contacts within 1.17 times their covalent radii and 0.7 Å of both atoms' shortest: Si–Cd 2.7 per nm² at 2.51–2.59 Å, Si–Te 0.7 per nm² at 2.66 Å, Sr–Te 11.3 per nm² at 3.15–3.84 Å, Sr–Cd 2.0 per nm² at 3.32–3.63 Å", "structure": {"cell_A": [[-9.23, 6.527, 0.0], [-4.615, -13.054, 0.0], [0.0, 0.0, 60.48]], "symbols": "Cd Te Cd Te Cd Te Cd Te Cd Te Cd Te Cd Te Cd Te Cd Te Cd Te Cd Te Cd Te Cd Te Cd Te Cd Te Cd Te Cd Te Cd Te Cd Te Cd Te Cd Te Cd Te Cd Te Cd Te Cd Te Cd Te Cd Te Cd Te Cd Te Cd Te Cd Te Cd Te Cd Te Cd Te Cd Te Cd Te Cd Te Cd Te Cd Te Cd Te Cd Te Cd Te Cd Te Cd Te Cd Te Cd Te Cd Te Cd Te Cd Te Cd Te Sr Sr Si Si Sr Sr Sr Sr Si Si Sr Sr Sr Sr Si Si Sr Sr Sr Sr Si Si Sr Sr Sr Sr Si Si Sr Sr Sr Sr Si Si Sr Sr Sr Sr Si Si Sr Sr Sr Sr Si Si Sr Sr Sr Sr Si Si Sr Sr Sr Sr Si Si Sr Sr Sr Sr Si Si Sr Sr Sr Sr Si Si Sr Sr Sr Sr Si Si Sr Sr Sr Sr Si Si Sr Sr Sr Sr Si Si Sr Sr Sr Sr Si Si Sr Sr Sr Sr Si Si Sr Sr Sr Sr Si Si Sr Sr", "substrate_atoms": 100, "positions_from_the_learned_potential_A": [[-6.93, -2.79, 8.2], [-9.23, -1.49, 7.39], [-9.23, -6.6, 9.81], [-6.93, -4.95, 9.94], [-6.92, -3.26, 12.2], [-9.23, -1.63, 12.2], [-9.23, -0.0, 14.51], [-6.92, -4.9, 14.51], [-6.92, -3.26, 16.82], [-9.23, -1.63, 16.82], [-9.23, -6.53, 19.13], [-6.92, -4.9, 19.13], [-6.92, -3.26, 21.43], [-9.23, -1.63, 21.43], [-9.23, -6.53, 23.74], [-6.92, -4.9, 23.74], [-6.76, -3.11, 25.9], [-9.4, -1.69, 26.09], [-9.34, -4.62, 26.72], [-7.03, -3.94, 28.67], [-6.93, 3.73, 8.2], [-9.23, 5.04, 7.39], [-9.23, -0.07, 9.81], [-6.93, 1.58, 9.94], [-6.92, 3.26, 12.2], [-9.23, 4.9, 12.2], [-9.23, 6.53, 14.51], [-6.92, 1.63, 14.51], [-6.92, 3.26, 16.82], [-9.23, 4.9, 16.82], [-9.23, -0.0, 19.13], [-6.92, 1.63, 19.13], [-6.92, 3.26, 21.43], [-9.23, 4.9, 21.43], [-9.23, -0.0, 23.74], [-6.92, 1.63, 23.74], [-6.87, 3.14, 26.13], [-8.94, 5.0, 26.36], [-9.41, 1.44, 29.73], [-6.99, 0.88, 28.29], [-2.31, -2.79, 8.2], [-4.62, -1.49, 7.39], [-4.62, -6.6, 9.81], [-2.31, -4.95, 9.94], [-2.31, -3.26, 12.2], [-4.62, -1.63, 12.2], [-4.62, -0.0, 14.51], [-2.31, -4.9, 14.51], [-2.31, -3.26, 16.82], [-4.62, -1.63, 16.82], [-4.62, -6.53, 19.13], [-2.31, -4.9, 19.13], [-2.31, -3.26, 21.43], [-4.62, -1.63, 21.43], [-4.62, -6.53, 23.74], [-2.31, -4.9, 23.74], [-1.96, -3.13, 25.89], [-4.42, -1.66, 25.84], [-5.13, -5.78, 29.54], [-2.58, -4.57, 28.3], [-6.93, -9.32, 8.2], [-9.23, -8.01, 7.39], [-4.62, -0.07, 9.81], [-2.31, 1.58, 9.94], [-6.92, -9.79, 12.2], [-9.23, -8.16, 12.2], [-9.23, -6.53, 14.51], [-2.31, 1.63, 14.51], [-6.92, -9.79, 16.82], [-9.23, -8.16, 16.82], [-4.62, -0.0, 19.13], [-2.31, 1.63, 19.13], [-6.92, -9.79, 21.43], [-9.23, -8.16, 21.43], [-4.62, -0.0, 23.74], [-2.31, 1.63, 23.74], [-7.19, -9.5, 25.8], [-9.25, -7.48, 26.57], [-4.5, 1.92, 27.14], [-2.31, 0.88, 28.55], [-11.54, -2.79, 8.2], [-4.62, -8.01, 7.39], [-9.23, 6.46, 9.81], [-11.54, -4.95, 9.94], [-11.54, -3.26, 12.2], [-4.62, -8.16, 12.2], [-4.62, -6.53, 14.51], [-11.54, -4.9, 14.51], [-11.54, -3.26, 16.82], [-4.62, -8.16, 16.82], [0.0, 0.0, 19.13], [-11.54, -4.9, 19.13], [-11.54, -3.26, 21.43], [-4.62, -8.16, 21.43], [0.0, 0.0, 23.74], [-11.54, -4.9, 23.74], [-12.0, -3.08, 25.76], [-4.89, -7.89, 26.34], [-8.96, 6.3, 29.2], [-11.84, -4.44, 28.36], [-1.5, -1.58, 53.09], [-8.93, 1.4, 52.56], [-2.98, -4.28, 51.81], [-7.4, -1.05, 51.46], [-4.42, -1.39, 50.78], [-10.93, -0.29, 49.76], [-10.13, 3.87, 49.46], [-7.42, -1.36, 48.29], [-4.32, -1.85, 47.58], [-8.94, 1.41, 47.56], [-2.82, -4.61, 46.79], [-10.15, -1.56, 45.71], [-1.66, -1.36, 45.42], [-9.0, 1.68, 44.34], [-2.87, -4.34, 43.57], [-7.49, -1.07, 43.55], [-4.38, -1.58, 42.78], [-10.9, -0.28, 41.7], [-10.15, 3.88, 41.41], [-7.43, -1.34, 40.33], [-4.32, -1.85, 39.56], [-8.94, 1.41, 39.54], [-2.82, -4.61, 38.77], [-10.15, -1.56, 37.7], [-1.66, -1.36, 37.4], [-9.0, 1.68, 36.32], [-2.87, -4.34, 35.55], [-7.49, -1.07, 35.54], [-4.41, -1.69, 34.84], [-10.51, -0.89, 33.64], [-9.87, 3.99, 33.5], [-7.44, -1.43, 31.24], [-4.45, -1.99, 31.9], [-8.87, 1.37, 32.17], [-2.79, -4.59, 31.79], [-11.48, -1.25, 28.77], [-6.11, -3.75, 53.09], [-4.31, -7.3, 52.56], [-7.6, -6.46, 51.81], [-12.01, -3.23, 51.46], [-9.03, -3.57, 50.78], [-6.32, -9.0, 49.76], [-5.51, -4.83, 49.46], [-12.03, -3.53, 48.29], [-8.94, -4.03, 47.58], [-4.33, -7.29, 47.56], [-7.43, -6.78, 46.79], [-5.54, -10.27, 45.71], [-6.28, -3.54, 45.42], [-4.38, -7.02, 44.34], [-7.49, -6.51, 43.57], [-12.1, -3.25, 43.55], [-9.0, -3.76, 42.78], [-6.28, -8.98, 41.7], [-5.54, -4.83, 41.41], [-12.04, -3.52, 40.33], [-8.94, -4.03, 39.56], [-4.33, -7.29, 39.54], [-7.43, -6.78, 38.77], [-5.54, -10.27, 37.7], [-6.28, -3.54, 37.4], [-4.38, -7.02, 36.32], [-7.49, -6.51, 35.55], [-12.1, -3.25, 35.54], [-9.01, -3.78, 35.02], [-6.39, -8.88, 33.56], [-6.26, -4.87, 32.93], [-12.19, -3.8, 31.73], [-9.21, -3.83, 32.06], [-4.36, -7.41, 31.34], [-9.33, -6.04, 29.9], [-6.51, -9.09, 29.46], [-10.73, -5.93, 53.09], [-8.93, -9.48, 52.56], [-7.6, 4.42, 51.81], [-2.78, 1.12, 51.46], [-4.42, -12.27, 50.78], [-6.32, 1.88, 49.76], [-10.13, -7.01, 49.46], [-2.8, 0.82, 48.29], [-13.55, -6.2, 47.58], [-8.94, -9.47, 47.56], [-7.43, 4.1, 46.79], [-5.54, 0.61, 45.71], [-10.9, -5.71, 45.42], [-9.0, -9.2, 44.34], [-7.49, 4.37, 43.57], [-2.87, 1.1, 43.55], [-13.61, -5.93, 42.78], [-6.28, 1.9, 41.7], [-10.15, -7.0, 41.41], [-2.81, 0.83, 40.33], [-13.55, -6.2, 39.56], [-8.94, -9.47, 39.54], [-7.43, 4.1, 38.77], [-5.54, 0.61, 37.7], [-10.9, -5.71, 37.4], [-9.0, -9.2, 36.32], [-7.49, 4.37, 35.55], [-2.87, 1.1, 35.54], [-4.4, -12.37, 34.74], [-6.06, 1.62, 33.68], [-10.2, -7.02, 33.4], [-2.72, 0.65, 31.82], [-13.18, -6.79, 31.73], [-8.77, -9.22, 31.61], [-6.99, 3.56, 30.46], [-4.33, -1.73, 28.94]], "relaxed_positions_A": [[-6.93, -2.79, 8.2], [-9.23, -1.49, 7.39], [-9.23, -6.6, 9.81], [-6.93, -4.95, 9.94], [-6.92, -3.26, 12.2], [-9.23, -1.63, 12.2], [-9.23, 0.0, 14.51], [-6.92, -4.9, 14.51], [-6.92, -3.26, 16.82], [-9.23, -1.63, 16.82], [-9.23, -6.53, 19.13], [-6.92, -4.9, 19.13], [-6.92, -3.26, 21.43], [-9.23, -1.63, 21.43], [-9.23, -6.53, 23.74], [-6.92, -4.9, 23.74], [-7.28, -3.08, 25.93], [-9.44, -1.24, 26.22], [-9.12, -4.99, 26.67], [-7.4, -3.87, 29.59], [-6.93, 3.73, 8.2], [-9.23, 5.04, 7.39], [-9.23, -0.07, 9.81], [-6.93, 1.58, 9.94], [-6.92, 3.26, 12.2], [-9.23, 4.9, 12.2], [-9.23, 6.53, 14.51], [-6.92, 1.63, 14.51], [-6.92, 3.26, 16.82], [-9.23, 4.9, 16.82], [-9.23, 0.0, 19.13], [-6.92, 1.63, 19.13], [-6.92, 3.26, 21.43], [-9.23, 4.9, 21.43], [-9.23, 0.0, 23.74], [-6.92, 1.63, 23.74], [-6.99, 3.28, 26.04], [-9.14, 5.1, 26.28], [-9.2, 1.19, 29.67], [-6.83, 1.25, 28.08], [-2.31, -2.79, 8.2], [-4.62, -1.49, 7.39], [-4.62, -6.6, 9.81], [-2.31, -4.95, 9.94], [-2.31, -3.26, 12.2], [-4.62, -1.63, 12.2], [-4.62, 0.0, 14.51], [-2.31, -4.9, 14.51], [-2.31, -3.26, 16.82], [-4.62, -1.63, 16.82], [-4.62, -6.53, 19.13], [-2.31, -4.9, 19.13], [-2.31, -3.26, 21.43], [-4.62, -1.63, 21.43], [-4.62, -6.53, 23.74], [-2.31, -4.9, 23.74], [-2.15, -3.06, 25.86], [-4.76, -1.87, 25.76], [-5.17, -5.66, 29.73], [-2.6, -4.44, 28.31], [-6.93, -9.32, 8.2], [-9.23, -8.01, 7.39], [-4.62, -0.07, 9.81], [-2.31, 1.58, 9.94], [-6.92, -9.79, 12.2], [-9.23, -8.16, 12.2], [-9.23, -6.53, 14.51], [-2.31, 1.63, 14.51], [-6.92, -9.79, 16.82], [-9.23, -8.16, 16.82], [-4.62, 0.0, 19.13], [-2.31, 1.63, 19.13], [-6.92, -9.79, 21.43], [-9.23, -8.16, 21.43], [-4.62, 0.0, 23.74], [-2.31, 1.63, 23.74], [-7.03, -9.84, 26.02], [-9.27, -8.1, 26.32], [-4.66, 2.2, 29.63], [-2.5, 1.08, 28.07], [-11.54, -2.79, 8.2], [-4.62, -8.01, 7.39], [-9.23, 6.46, 9.81], [-11.54, -4.95, 9.94], [-11.54, -3.26, 12.2], [-4.62, -8.16, 12.2], [-4.62, -6.53, 14.51], [-11.54, -4.9, 14.51], [-11.54, -3.26, 16.82], [-4.62, -8.16, 16.82], [0.0, 0.0, 19.13], [-11.54, -4.9, 19.13], [-11.54, -3.26, 21.43], [-4.62, -8.16, 21.43], [0.0, 0.0, 23.74], [-11.54, -4.9, 23.74], [-11.68, -3.0, 25.79], [-4.84, -7.98, 26.28], [-9.21, 6.81, 29.27], [-11.8, -4.34, 28.37], [-1.37, -1.51, 53.03], [-8.8, 1.47, 52.5], [-2.85, -4.21, 51.76], [-7.27, -0.98, 51.4], [-4.29, -1.32, 50.72], [-10.8, -0.22, 49.71], [-10.0, 3.94, 49.4], [-7.29, -1.29, 48.24], [-4.2, -1.78, 47.52], [-8.81, 1.48, 47.5], [-2.69, -4.54, 46.73], [-10.02, -1.49, 45.66], [-1.54, -1.29, 45.37], [-8.87, 1.75, 44.28], [-2.74, -4.27, 43.51], [-7.36, -1.0, 43.5], [-4.26, -1.51, 42.73], [-10.77, -0.21, 41.64], [-10.03, 3.94, 41.35], [-7.3, -1.27, 40.28], [-4.2, -1.78, 39.5], [-8.81, 1.48, 39.49], [-2.69, -4.54, 38.72], [-10.02, -1.49, 37.64], [-1.54, -1.29, 37.35], [-8.87, 1.75, 36.27], [-2.74, -4.27, 35.5], [-7.36, -1.0, 35.48], [-4.28, -1.59, 34.85], [-10.77, -0.47, 33.74], [-9.91, 4.1, 33.58], [-7.32, -1.32, 31.99], [-4.25, -1.74, 31.89], [-8.84, 1.51, 32.14], [-2.62, -4.31, 31.51], [-11.61, -1.1, 28.69], [-5.99, -3.68, 53.03], [-4.19, -7.23, 52.5], [-7.47, -6.39, 51.76], [-11.89, -3.16, 51.4], [-8.91, -3.5, 50.72], [-6.19, -8.93, 49.71], [-5.39, -4.76, 49.4], [-11.9, -3.46, 48.24], [-8.81, -3.96, 47.52], [-4.2, -7.22, 47.5], [-7.3, -6.71, 46.73], [-5.41, -10.2, 45.66], [-6.15, -3.47, 45.37], [-4.26, -6.95, 44.28], [-7.36, -6.44, 43.51], [-11.97, -3.18, 43.5], [-8.87, -3.69, 42.73], [-6.15, -8.91, 41.64], [-5.41, -4.76, 41.35], [-11.92, -3.45, 40.28], [-8.81, -3.96, 39.5], [-4.2, -7.22, 39.49], [-7.3, -6.71, 38.72], [-5.41, -10.2, 37.64], [-6.15, -3.47, 37.35], [-4.26, -6.95, 36.27], [-7.36, -6.44, 35.5], [-11.97, -3.18, 35.48], [-8.87, -3.67, 34.86], [-6.26, -8.85, 33.55], [-5.85, -4.85, 33.1], [-11.91, -3.65, 31.76], [-8.77, -4.14, 31.85], [-4.17, -7.34, 31.43], [-9.5, -6.39, 29.65], [-6.07, -9.14, 29.46], [-10.6, -5.86, 53.03], [-8.8, -9.41, 52.5], [-7.47, 4.49, 51.76], [-2.66, 1.19, 51.4], [-4.29, -12.2, 50.72], [-6.19, 1.95, 49.71], [-10.0, -6.94, 49.4], [-2.67, 0.89, 48.24], [-13.43, -6.14, 47.52], [-8.81, -9.4, 47.5], [-7.3, 4.16, 46.73], [-5.41, 0.68, 45.66], [-10.77, -5.64, 45.37], [-8.87, -9.13, 44.28], [-7.36, 4.44, 43.51], [-2.74, 1.17, 43.5], [-13.49, -5.86, 42.73], [-6.15, 1.97, 41.64], [-10.03, -6.93, 41.35], [-2.68, 0.9, 40.28], [-13.43, -6.14, 39.5], [-8.81, -9.4, 39.49], [-7.3, 4.16, 38.72], [-5.41, 0.68, 37.64], [-10.77, -5.64, 37.35], [-8.87, -9.13, 36.27], [-7.36, 4.44, 35.5], [-2.74, 1.17, 35.48], [-4.26, -12.3, 34.74], [-5.9, 1.75, 33.61], [-10.05, -6.99, 33.35], [-2.48, 0.68, 31.89], [-13.15, -6.57, 31.71], [-8.76, -9.17, 31.42], [-7.41, 3.81, 30.49], [-4.59, -1.6, 28.89]], "largest_force_eV_per_A": 0.022}, "notes_on_the_results": {"warnings": ["In r²SCAN's narrower gaps the two crystals' bands overlap, so charge that passes between them may make the offsets too small.", "The joined cell has rearranged, moving an atom of Cd in CdTe by 2.5 Å and an atom of Sr in Sr₂Si by 2.5 Å, and another search could end elsewhere."]}, "run_times": ["structure search with the learned potential PET-MAD and D3 (208 atoms): 742 s on 16 vCPUs (AMD EPYC).", "r²SCAN+rVV10 potentials and edges of a bulk crystal in our DFT code, 2 runs (2 to 12 atoms): 4 to 6 s each on 16 vCPUs (AMD EPYC).", "HSE06 band edges of a bulk crystal in our DFT code, 2 runs (2 to 12 atoms): 9 to 10 s each on 16 vCPUs (AMD EPYC).", "r²SCAN+rVV10 relaxation of a slab in our DFT code, 3 runs (100 to 208 atoms): 103 to 3,589 s each on 16 vCPUs (AMD EPYC).", "r²SCAN+rVV10 single point of a slab in our DFT code, 3 runs (100 to 208 atoms): 71 to 436 s each on 16 vCPUs (AMD EPYC)."]}